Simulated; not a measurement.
{"film": "amorphous In–Ga oxide (In:Ga = 1:2)", "defect": "an oxygen vacancy", "series": "Oxygen vacancies in amorphous In–Ga oxide (In:Ga = 1:2), from site to site", "method": "Plane-wave PAW DFT in our DFT code, at the one k-point (¼, ¼, ¼) and at the film's own fixed lattice. r²SCAN found the structures, with the middle of a smooth cutoff at 330 eV in the searches and then at 540 eV. HSE06, DD-PBE0 and HISS are single points at those structures, at 510 eV. DD-PBE0 has 1/ε∞ = 0.284 of exact exchange, by the film's calculated ε∞, and HISS is a double range-separated hybrid. An even number of electrons was relaxed without spin, and then tested for a lower magnetic state in r²SCAN, but in the hybrids only at saddles with a narrow gap. \"HSE06, relaxed\" is no single point, but has each structure converged again in HSE06. At each charge DFT relaxed starting structures about the site, and for a full shell that stayed there a learned potential proposed more. The lowest form at the site was taken, which needn't be the lowest in the cell. Where hops were searched, it then settled, step by step, into any lower minimum that it reaches with its electrons kept, either over less than 0.2 eV or, if that minimum is no hop away, by a way no higher than its lowest hop. Values are for the settled form unless they say otherwise. A vacancy lies at that O site of the perfect film which is left over when all O are matched to those by the least movement, so it can move while trapped electrons stay on some of the same metals. An ionised one often settles at another site, and its main level then includes that move. Annealing, which wasn't done, would let an ionised one find lower sites and the glass close up further about it, and so raise its levels. A hop moves an O or H by over 1.5 Å to another site, or changes what an H is bonded to. It keeps any trapped electrons at every minimum and saddle on its way, and in r²SCAN has a barrier back of at least 0.15 eV. Its barrier is r²SCAN's highest saddle over the start, with no zero-point energy or correction for images. Where it has several, those within 0.1 eV of that one were tested too, and some lower ones, as where its prefactor is large. Its rate adds the waiting time over any of them that lengthens the wait by a quarter or more in some method. An untested one may still be the slowest. A rate is along that one way, and counts no time in any minimum but the start. A hop's end may fall further. A single hop may be undone, so these aren't the activation energies of diffusion. Climbing-image nudged elastic bands (NEBs) ran towards the likeliest neighbouring minima. A saddle was sought at each hump, and any that converged was relaxed down both sides, until saddles, or NEBs with no hump, joined the two ends, or a few rounds had run. The lowest hops found are given, with each sort of end in turn. Rates are from harmonic transition-state theory with quantum modes and no thermal expansion, times Skodje and Truhlar's tunnelling factor for a parabolic barrier. A prefactor is one saddle's rate divided by exp(−barrier/kT), so it includes the zero-point energy, which the barrier leaves out. Every method's rate has r²SCAN's prefactor, in which any other mode within 15 cm⁻¹ of zero counts as 15. The modes are the whole cell's, at the lower cutoff. Structures and charges are r²SCAN's. In, Ga and Zn count as bonded to O within 2.65, 2.35 and 2.5 Å, and to H within 2.45, 2.2 and 2.25. A bond to O is broken or made if it passes that by 0.15 Å on both sides. Coordinates are in Å from the O, the vacant site, the H or the middle of two H.", "film's_making": "The film is modelled by 8 cubic, periodic and stoichiometric cells of 180 atoms, with no surface and no hydrogen of their own. A learned potential cooled each from a melt, at 10 K/ps from 1,900 to 700 K, at no pressure. r²SCAN relaxed the cells to zero pressure, though a cube keeps a shear stress of about 1 GPa, and aged them: it put a vacancy (neutral, and +2) or a proton at each O, or a hydride beside each metal atom, relaxed, undid that and relaxed again, and kept any form that was over 0.04 eV lower with no O–O or metal–metal bond. A wider search can still find lower ones. A sputtered or ALD film isn't made so, and its structure may differ.", "known_errors": "At 34 sites r²SCAN's search was repeated with twice the effort and another seed. Of their 50 lowest barriers, 37 stayed within 0.05 eV. The rest moved by a median of 24%, and three several-fold, mostly as the defect began in another form. At the full cutoff and with opposite finite differences, 12 hops' r²SCAN prefactors moved by 0.08 of a decade (root mean square; 20%), but the harmonic approximation itself wasn't tested. Converged again in cells eight times as large, in r²SCAN at the lower cutoff, 61 barriers moved by 0.10 eV (root mean square; 12% of their mean), and most where the defect rearranges the film widely. Nine more had saddles whose filled level lay over r²SCAN's conduction edge or within 0.3 eV of it, and at least four of those ionised. Even with their electrons kept at the defect, the nine fell by 25% on average (17% in HSE06 at those structures), and two by over 75%. At the same structures, 31 r²SCAN barriers differed in VASP by 0.05 eV (root mean square; 6%). Against the RPA at the same structures, 36 barriers of defects with H were on average 12% lower in r²SCAN, and 7 to 8% in HSE06 and DD-PBE0, while HISS's scattered by 12%. For 24 of bare vacancies, the root mean square difference was 5% in HSE06 and DD-PBE0, 10% in r²SCAN and 14% in HISS. ", "lab_check": "We found no measured barrier or rate that is known to be this defect's, so these values are unchecked. Models of films' anneals and transistors' drift that were built on like calculations have missed their tests against measurements.", "cell": {"atoms": "In24 Ga48 O108", "side_Å": 13.07, "film's_density_g/cm³": 5.82}, "site": "cell 6, site 92 (Ga2), an O that was chosen at random, apart from its cell's others", "charges": [{"charge": "+2", "start": {"vacant_O_site_in_the_perfect_film": {"its_metals_(and_how_many_O_each_has)": "Ga at 1.79 Å (4 O), Ga at 1.83 Å (4 O)", "Bader_charge_e": -1.3, "electron's_potential_energy_over_the_mean_at_O_eV": 0.37}}, "search": "13 relaxations at neighbouring places, 15 NEBs and 17 saddles", "hops": [{"hop": "the vacancy moves", "saddles_on_the_way": 1, "film's_change": {"furthest_move": "O by 1.65 Å", "move_over_0.5_Å": "1 O and 3 Ga", "bonds_broken": "3 Ga–O", "bonds_made": "1 In–O and 3 Ga–O"}, "saddle": {"its_unstable_mode_moves_most": "O", "moving_O's_metals": "Ga at 1.80 Å (3 O), Ga at 1.89 Å (4 O)", "atoms_within_3.5_Å_of_the_moving_O_xyz": "O 0.00 0.00 0.00; Ga -1.17 -1.19 -0.68; Ga 1.28 -0.36 1.34; Ga -1.73 1.67 0.53; O 2.68 -0.01 0.17; O -0.33 2.68 -0.16; O -2.45 0.19 1.45; O -1.43 -2.40 0.60; Ga 1.63 0.24 -2.47; O -2.01 -0.67 -2.11; O 1.36 -2.14 1.86; Ga -1.99 -1.46 2.08; O 1.87 1.91 -1.94; O 1.36 0.10 3.15", "imaginary_wavenumber_cm⁻¹": 113}, "end": {"metals_about_the_emptied_site": "Ga3"}, "end_over_the_start_eV": {"r²SCAN": -0.9, "HSE06": -0.91, "DD-PBE0": -0.92, "HISS": -0.98}, "barrier_eV": {"r²SCAN": 0.25, "HSE06": 0.22, "DD-PBE0": 0.21, "HISS": 0.13, "HSE06, relaxed": 0.21}, "barrier's_range_across_methods": {"eV": 0.12, "percent_of_their_mean": 58}, "zero-point_change_eV": 0.01, "rates": {"100 °C": {"prefactor_THz": 7.9, "log10_of_the_rate_per_second": {"r²SCAN": 9.5, "HSE06": 10.0, "DD-PBE0": 10.1, "HISS": 11.1, "HSE06, relaxed": 10.0}, "range_in_decades": 1.6}, "250 °C": {"prefactor_THz": 9.0, "log10_of_the_rate_per_second": {"r²SCAN": 10.6, "HSE06": 10.9, "DD-PBE0": 11.0, "HISS": 11.7, "HSE06, relaxed": 10.9}, "range_in_decades": 1.1}, "400 °C": {"prefactor_THz": 9.5, "log10_of_the_rate_per_second": {"r²SCAN": 11.1, "HSE06": 11.3, "DD-PBE0": 11.4, "HISS": 12.0, "HSE06, relaxed": 11.4}, "range_in_decades": 0.9}}, "notes": ["At the end, relaxing in HSE06 led to another structure, with a move of 1.6 Å, so that has no value."]}, {"hop": "the vacancy moves", "saddles_on_the_way": 1, "film's_change": {"furthest_move": "O by 1.85 Å", "move_over_0.5_Å": "2 O and 3 Ga", "bonds_broken": "1 In–O and 3 Ga–O", "bonds_made": "1 In–O and 2 Ga–O"}, "saddle": {"its_unstable_mode_moves_most": "O", "moving_O's_metals": "Ga at 1.73 Å (3 O), In at 2.18 Å (7 O)", "atoms_within_3.5_Å_of_the_moving_O_xyz": "O 0.00 0.00 0.00; Ga 0.39 -0.65 1.55; In -0.10 0.69 -2.06; In -2.63 0.49 0.26; O 0.31 -1.49 -2.40; O 0.36 2.70 -0.94; Ga 2.81 0.67 -0.49; O -2.08 1.33 -1.58; O 1.11 0.61 2.67; O -1.70 2.14 1.27; O 2.13 0.58 -2.19; O -0.84 -3.00 0.04; O -0.15 -1.89 2.68; Ga -0.36 2.05 2.69", "imaginary_wavenumber_cm⁻¹": 203}, "end": {"metals_about_the_emptied_site": "In2Ga"}, "end_over_the_start_eV": {"r²SCAN": -0.98, "HSE06": -1.03, "DD-PBE0": -1.05, "HISS": -1.16, "HSE06, relaxed": -1.03}, "barrier_eV": {"r²SCAN": 0.5, "HSE06": 0.5, "DD-PBE0": 0.49, "HISS": 0.44, "HSE06, relaxed": 0.49}, "barrier's_range_across_methods": {"eV": 0.06, "percent_of_their_mean": 13}, "zero-point_change_eV": 0.0, "rates": {"100 °C": {"prefactor_THz": 12.0, "log10_of_the_rate_per_second": {"r²SCAN": 6.3, "HSE06": 6.4, "DD-PBE0": 6.4, "HISS": 7.2, "HSE06, relaxed": 6.4}, "range_in_decades": 0.9}, "250 °C": {"prefactor_THz": 13.0, "log10_of_the_rate_per_second": {"r²SCAN": 8.3, "HSE06": 8.3, "DD-PBE0": 8.4, "HISS": 8.9, "HSE06, relaxed": 8.4}, "range_in_decades": 0.6}, "400 °C": {"prefactor_THz": 14.0, "log10_of_the_rate_per_second": {"r²SCAN": 9.4, "HSE06": 9.4, "DD-PBE0": 9.5, "HISS": 9.9, "HSE06, relaxed": 9.5}, "range_in_decades": 0.5}}}, {"hop": "the vacancy moves", "saddles_on_the_way": 1, "film's_change": {"furthest_move": "O by 2.07 Å", "move_over_0.5_Å": "2 O and 2 Ga", "bonds_broken": "1 Ga–O", "bonds_made": "1 Ga–O"}, "saddle": {"its_unstable_mode_moves_most": "O", "moving_O's_metals": "Ga at 1.71 Å (3 O), Ga at 1.87 Å (5 O)", "atoms_within_3.5_Å_of_the_moving_O_xyz": "O 0.00 0.00 0.00; Ga -0.50 1.58 -0.39; Ga 0.37 -1.82 -0.17; O 0.82 -1.74 1.70; O 1.89 -1.43 -1.27; O -0.94 -2.03 -1.66; O -1.32 1.45 -2.03; Ga 2.00 0.32 -1.97; O 0.49 1.28 2.52; Ga 1.58 -0.19 2.39; O 2.07 2.14 -1.21; O -0.29 3.22 0.28; In -1.16 -0.48 -3.08; O 3.10 -0.04 1.35", "imaginary_wavenumber_cm⁻¹": 151}, "end": {"metals_about_the_emptied_site": "Ga3"}, "end_over_the_start_eV": {"r²SCAN": -0.38, "HSE06": -0.31, "DD-PBE0": -0.27, "HISS": -0.17}, "barrier_eV": {"r²SCAN": 0.67, "HSE06": 0.65, "DD-PBE0": 0.64, "HISS": 0.56, "HSE06, relaxed": 0.65}, "barrier's_range_across_methods": {"eV": 0.11, "percent_of_their_mean": 17}, "zero-point_change_eV": 0.0, "rates": {"100 °C": {"prefactor_THz": 9.3, "log10_of_the_rate_per_second": {"r²SCAN": 4.0, "HSE06": 4.2, "DD-PBE0": 4.4, "HISS": 5.4, "HSE06, relaxed": 4.2}, "range_in_decades": 1.4}, "250 °C": {"prefactor_THz": 11.0, "log10_of_the_rate_per_second": {"r²SCAN": 6.6, "HSE06": 6.8, "DD-PBE0": 6.9, "HISS": 7.6, "HSE06, relaxed": 6.8}, "range_in_decades": 1.0}, "400 °C": {"prefactor_THz": 11.0, "log10_of_the_rate_per_second": {"r²SCAN": 8.0, "HSE06": 8.2, "DD-PBE0": 8.3, "HISS": 8.8, "HSE06, relaxed": 8.2}, "range_in_decades": 0.8}}, "notes": ["At the end, relaxing in HSE06 led to another structure, with a move of 1.1 Å, so that has no value."]}]}, {"charge": "0", "start": {"vacant_O_site_in_the_perfect_film": {"its_metals_(and_how_many_O_each_has)": "Ga at 1.79 Å (4 O), Ga at 1.83 Å (4 O)", "Bader_charge_e": -1.3, "electron's_potential_energy_over_the_mean_at_O_eV": 0.37}, "trapped_electrons": {"of_the_highest_filled_level": "Ga with 3 O has 19% (and gains 0.58 e), Ga with 3 O has 19% (and gains 0.62 e)", "closest_of_those_metals": "Ga–Ga at 2.47 Å, against 3.06 in the perfect film"}}, "search": "14 relaxations at neighbouring places, 21 NEBs and 20 saddles", "ionising": "It can give electrons to the conduction band. In r²SCAN the lowest such way found has its top 1.64 eV over the start. That is only an upper bound, and has no rate, since the band lies well over its true edge at this k-point. That way is lower than any hop that was found at this charge, so in r²SCAN it would probably ionise first.", "hops": [{"hop": "the vacancy moves", "saddles_on_the_way": 1, "at_the_highest": "a rearrangement on the way", "film's_change": {"furthest_move": "O by 3.22 Å", "move_over_0.5_Å": "1 O", "bonds_broken": "2 Ga–O", "bonds_made": "1 Ga–O"}, "saddle": {"its_unstable_mode_moves_most": "O", "moving_O's_metals": "Ga at 1.92 Å (4 O), Ga at 1.95 Å (3 O), Ga at 2.00 Å (4 O)", "atoms_within_3.5_Å_of_the_moving_O_xyz": "O 0.00 0.00 0.00; Ga 0.98 -0.18 1.64; Ga -1.03 -1.43 -0.83; Ga 1.03 0.21 -1.70; O 2.50 0.19 0.67; O -0.58 2.75 0.26; O -1.72 -2.13 0.77; O -2.33 -0.48 -1.73; O 1.58 2.01 -1.58; Ga -2.13 1.98 0.92; O 1.03 -1.95 2.21; O -2.66 0.52 1.93; O 2.41 -0.90 -2.16; Ga -2.23 -1.23 2.25; Ga 0.01 3.10 -1.46", "imaginary_wavenumber_cm⁻¹": 78}, "end": {"trapped_electrons": {"of_the_highest_filled_level": "Ga with 3 O has 24% (and gains 0.72 e), Ga with 3 O has 15% (and gains 0.49 e)", "closest_of_those_metals": "Ga–Ga at 2.62 Å, against 3.18 in the perfect film"}, "metals_about_the_emptied_site": "Ga3"}, "end_over_the_start_eV": {"r²SCAN": 1.27, "HSE06": 1.3, "DD-PBE0": 1.31, "HISS": 1.34, "HSE06, relaxed": 1.3}, "barrier_eV": {"r²SCAN": 1.77, "HSE06": 1.86, "DD-PBE0": 1.94, "HISS": 2.13, "HSE06, relaxed": 1.86}, "barrier's_range_across_methods": {"eV": 0.37, "percent_of_their_mean": 19}, "zero-point_change_eV": -0.04, "rates": {"100 °C": {"prefactor_THz": 11.0, "log10_of_the_rate_per_second": {"HSE06": -12.1, "DD-PBE0": -13.1, "HISS": -15.8, "HSE06, relaxed": -12.0}, "range_in_decades": 3.7}, "250 °C": {"prefactor_THz": 10.0, "log10_of_the_rate_per_second": {"HSE06": -5.0, "DD-PBE0": -5.7, "HISS": -7.5, "HSE06, relaxed": -4.9}, "range_in_decades": 2.7}, "400 °C": {"prefactor_THz": 9.9, "log10_of_the_rate_per_second": {"HSE06": -1.0, "DD-PBE0": -1.5, "HISS": -3.0, "HSE06, relaxed": -0.9}, "range_in_decades": 2.1}}, "notes": ["At the saddle, in r²SCAN, the highest filled level lies over the conduction edge or within 0.3 eV of it, so in a larger cell the band may take its electrons."]}]}], "note_on_the_runs": "A run of rough relaxations has up to four, with the time of all and the steps of the longest.", "run_times": ["rough r²SCAN relaxations of a search, in our DFT code, 8 runs (179 atoms): 192 to 782 s each on 4 vCPUs (AMD EPYC, Intel Xeon).", "rough r²SCAN bands, with their saddles and descents, in our DFT code, 22 runs (179 atoms): 107 to 3,080 s each on 8 vCPUs (AMD EPYC, Intel Xeon).", "rough r²SCAN bands, with their saddles and descents, in our DFT code, 14 runs (179 atoms): 318 to 4,089 s each on 4 vCPUs (AMD EPYC, Intel Xeon).", "r²SCAN saddle search and single point, in our DFT code, 5 runs (179 atoms): 229 to 582 s each on 8 vCPUs (AMD EPYC, Intel Xeon).", "single points in HSE06, DD-PBE0, HISS, with the search for lower states, in our DFT code, 8 runs (179 atoms): 42 to 114 s each on one H100.", "HSE06 saddle search and single point, in our DFT code, 4 runs (179 atoms): 30 to 35 s each on one H100.", "r²SCAN relaxation and single point, in our DFT code, 4 runs (179 atoms): 183 to 448 s each on 8 vCPUs (AMD EPYC, Intel Xeon).", "HSE06 relaxation and single point, in our DFT code, 4 runs (179 atoms): 24 to 37 s each on one H100.", "the whole cell's rough r²SCAN force constants, by finite differences, in our DFT code, 6 runs (179 atoms): 206 to 238 s each on one H100."]}